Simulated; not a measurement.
{"formula": "CdHf(BO3)2", "space_group": "R-3", "property": "Bader charges", "method": {"name": "r²SCAN, with Bader's analysis of the density", "program": "our DFT code", "known_error": "In our tests on over 100 crystals, our DFT code's and VASP's mean charges of an element differed by 0.01 e in the median, and by about 0.3 e at most, in perchlorates, where our DFT code's match a calculation with all the electrons."}, "notes": ["A Bader charge is not an oxidation state: in a salt it's usually smaller, and in an alloy it also counts how the atoms share the space.", "Our own script averages the atoms' charges, and gives any maximum of the density on a bond between two like atoms of a non-metal or metalloid to those atoms.", "The values leave out spin–orbit coupling.", "The remaining notes are on the crystal's structure and ground state.", "The gap in r²SCAN is typically 20 to 30% too narrow, by our tests."], "values": {"mean_charges_e": {"Cd": 1.42, "Hf": 2.8, "B": 2.42, "O": -1.51}, "mean_basin_volumes_Å3": {"Cd": 14.2, "Hf": 9.9, "B": 1.5, "O": 13.6}}, "structure": {"cell": {"a": 4.899, "c": 15.693}, "sites": [["Cd", "3a", 0, 0, 0], ["Hf", "3b", 0, 0, 0.5], ["B", "6c", 0, 0, 0.2455], ["O", "18f", 0.0291, 0.2942, 0.2451]], "relaxed_in": "r²SCAN", "starting_structure": "a guess, made by putting other elements into another crystal's structure, and relaxing or resizing it with learned potentials"}, "ground_state": {"method": "r²SCAN", "program": "our DFT code", "energy_above_hull_meV_per_atom": 0, "magnetic_order": "none"}, "run_times": {"this_property": ["Our DFT code, r²SCAN single point with Bader charges (10 atoms, 432 k-points): 24 s on 4 vCPUs (Intel Xeon)."]}}